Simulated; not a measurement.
{"formula": "V15Pt", "space_group": "Pm-3m", "property": "magnetic ground state among collinear orders", "method": {"name": "r²SCAN", "program": "dft", "known_error": "On metals of V to Ni other than oxides and halides in our tests, it told rightly whether a magnet has a net moment or is an antiferromagnet in 82 of 96, made strong magnets' net moments 14% too large on average, and gave moments to 13 of 22 that have no magnetic order. Its competing phases and elements may have used any of our builds. Put on one zero, their energies agreed within 0.13 meV per atom in nine of ten, but about one magnetic run in fifty ended in another state."}, "notes": ["The moments are spins alone, and a site's is that within a sphere whose radius is about 0.4 of its atom's shortest bond.", "A label such as V1 counts that element's sites, in the structure's order.", "The values with spin–orbit coupling rest on a further run, with no atom moved and the spins started along c. All the others leave it out.", "Plain r²SCAN's moments in the antiferromagnetic metals that we tested were about right where the measured ones are large, but 1 to 2 μB too high where those are about 2 μB or less. Plain r²SCAN also gives moments, small or large, to many metals that have no magnetic order."], "caution": "Some of these results are doubtful; see the notes after them.", "values": {"magnetic_order": "antiferromagnetic", "kind_of_order_is_decided_in_this_method": false, "net_moment_μB_per_formula_unit": 0.0, "site_moments_μB": {"V1": [0.19, -0.19], "V2": [0.77, -0.77], "V4": [0.53, -0.53, 0.32, -0.32]}, "with_spin_orbit": {"sizes_of_spin_moments_μB": {"V": {"from": 0.0, "to": 0.77}}}, "without_it_on_the_same_k_points": {"sizes_of_spin_moments_μB": {"V": {"from": 0.0, "to": 0.77}}}, "list_of_orders": [{"order": "the ground state's order (spins opposed in 3/4 of the V2–V4 pairs at 2.60 Å)", "energy_meV_per_magnetic_atom": -3.5}, {"order": "parallel spins (0.5 μB on only 3/11 of the V)", "energy_meV_per_magnetic_atom": -1.2}, {"order": "no moments", "energy_meV_per_magnetic_atom": 0}]}, "structure": {"cell": {"a": 5.979}, "sites": [["V", "1a", 0, 0, 0], ["V", "3c", 0, 0.5, 0.5], ["V", "3d", 0.5, 0, 0], ["V", "8g", 0.2455, 0.2455, 0.2455], ["Pt", "1b", 0.5, 0.5, 0.5]], "relaxed_in": "r²SCAN", "starting_structure": "a guess, made by putting other elements into another crystal's structure, and relaxing or resizing it with learned potentials"}, "ground_state": {"method": "r²SCAN", "program": "dft", "energy_above_hull_meV_per_atom": 0}, "notes_on_the_results": {"notes": ["By their coarse meshes of k-points, the list's energies can be several meV off.", "The magnetic order is undecided, since the lowest states are too close to rank with confidence. One of them has a net moment of 2.2 μB per formula unit, and the values are for another. Spins are opposed in all of the V2–V4 pairs at 2.60 Å. The spins form alternating (111) layers, 0.9 to 1.6 Å apart. DFT often gives a metal weak moments that the real one lacks, so this one's may not be real.", "This is the lowest state found from 14 collinear starts. The list's distances and energies, per magnetic atom, are from rougher runs with fewer k-points, on the structure relaxed from parallel spins. With the two compared states relaxed and with the full k-points, this state lies 3.4 meV per magnetic atom below the state without moments. The atoms that count as magnetic here are 1/3 of the V.", "In its magnetic order, a distortion strains the crystal by up to 0.9%, which is averaged out in the structure that is given."]}}